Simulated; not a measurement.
{"material": "F-43m SiGe(110) on Cmcm Ca₃VN₃(001)", "family": "junctions of semiconductors and insulators", "design": {"substrate": "Ca3VN3", "film": "SiGe", "fit": 1}, "method": "One abrupt interface between two stoichiometric slabs in vacuum, at 0 K, with the film strained to the substrate. Indices are on the axes of each space group's standard setting. Each crystal was relaxed beforehand in r²SCAN+rVV10 in VASP. The learned potential PET-MAD ranked its faces and endings, and with D3 chose the arrangement, and but for magnetic metals and some other magnets set the film's thinning and inner displacements and each slab's far face, which DFT holds as they are. r²SCAN+rVV10 in our DFT code (PAW, 480 eV, dipole correction) relaxed up to 6 Å on each side of the interface, and the same atoms of each slab alone, for up to three pairs of endings. The values are those of the pair with the highest work of separation less the cost of its two cuts, which is the potential's less what the bare slabs gain in DFT. Band edges are those of the unstrained bulk crystals in HSE06, plus any spin–orbit shift from r²SCAN in VASP, lined up by the atoms' potentials in each slab's middle, and followed to the interface along any field there.", "check_against_measurements": {"summary": "The valence offsets were compared with published measurements on 103 pairs, whatever face was measured, and the conduction offsets on 40, many of them derived from measured gaps. They were 0.91 and 0.93 eV off (root mean square). Half of the valence offsets were within 0.38 eV, but 19 missed by over 1 eV, and the worst by 3.9 eV. Sorted afterwards, those with a face that is said to be made neutral by a partly filled plane, or with a warning of a field, did no better than predicting no change, and those with a gap of over 6 eV were about 1.2 eV off. The work and the dipole are unchecked. About a fifth of the library was added after this comparison: most of its magnets, ordered alloys and semimetals, every crystal of over 24 atoms, and those with Pr, Nd or a noble gas.", "properties": {"valence offset": {"bar": "missed, with a mean error in a change of 0.92 eV, against a bar of 0.35 and 1.76 for predicting no change", "least_change_taken_as_resolved": "0.95 eV"}, "conduction offset": {"bar": "missed, with a mean error in a change of 0.70 eV, against a bar of 0.35 and 1.42 for predicting no change", "least_change_taken_as_resolved": "0.95 eV"}}}, "known_limit": "Our DFT code often warns that a k-mesh, which is shifted off Γ, lacks the crystal's symmetry. For 107 bulk crystals with that warning, the HSE06 gaps were within 0.1 eV of VASP's. Its effect on the slabs is untested.", "warnings": ["Nothing tests how far the two crystals would react in time, or whether this interface could be grown. Other faces, endings or oxygen contents can give very different values."], "caution": "Some of these results are doubtful; see the notes after them.", "substrate": {"formula": "Ca3VN3", "space_group": "Cmcm", "lattice_lengths_A": [8.495, 10.317, 5.046], "face": "(001)", "cells_in_the_ending": 1, "outer_planes_before_relaxing": "Ca₃VN₃, Ca₃VN₃ at 2.5 Å", "on_the_relaxed_bare_face": "each element's outermost atom lies at a depth of 0.0 Å for V, 0.0 Å for Ca and 0.1 Å for N", "hse06_gap_eV": 1.91, "r2scan_rvv10_gap_without_spin_orbit_coupling_eV": 1.05, "spin_orbit_coupling_included": false, "bare_ionisation_energy_eV": 4.07, "bare_electron_affinity_eV": 2.16}, "film": {"formula": "SiGe", "space_group": "F-43m", "lattice_lengths_A": [5.53, 5.53, 5.53], "face": "(110)", "cells_in_the_ending": 1, "outer_planes_before_relaxing": "SiGe, SiGe at 2.0 Å", "on_the_relaxed_bare_face": "each element's outermost atom lies at a depth of 0.0 Å for Ge and 0.8 Å for Si", "note": "The lattice lengths are the unstrained crystal's, and the bare levels the strained film's.", "hse06_gap_eV": 1.01, "r2scan_rvv10_gap_without_spin_orbit_coupling_eV": 0.72, "spin_orbit_coupling_included": true, "bare_ionisation_energy_eV": 5.16, "bare_electron_affinity_eV": 4.16}, "fit": "4 cells of SiGe(110) on 2 of Ca₃VN₃(001), with [1-12] along [1-10], in 87.7 Å² and 230 atoms; the film is strained by +3.1% and −1.7% in the plane and +0.0% along its normal", "values": {"valence_offset_eV": 1.1, "conduction_offset_eV": 0.2, "work_of_separation_J_per_m2": 1.87, "shortest_distance_across_A": 1.8, "interface_dipole_eV": 2.2, "alignment": "staggered (type II), with the lower conduction edge in Ca₃VN₃ and the higher valence edge in SiGe"}, "standard_errors": {}, "definitions": {"valence_offset_eV": "The film's valence edge less the substrate's.", "conduction_offset_eV": "The film's conduction edge less the substrate's.", "work_of_separation_J_per_m2": "The energy to part the interface into two relaxed slabs, with the film still strained.", "shortest_distance_across_A": "The shortest distance between an atom of the substrate and one of the film.", "interface_dipole_eV": "How far joining raises the film's levels against the substrate's, from where a common vacuum level puts them."}, "search": ["the learned potential PET-MAD, with D3's dispersion, relaxed 32 placings, and has a work of separation of 1.88 J/m² for this one", "Ca₃VN₃ ends, before relaxing and in one cell of its face, in Ca₃VN₃, Ca₃VN₃ at 2.5 Å", "SiGe ends, before relaxing and in one cell of its face, in SiGe, SiGe at 2.0 Å", "the far face of SiGe, away from the interface, is capped with hydrogen, which the count of atoms includes"], "other_endings": [], "bonding": "shortest distance across 1.80 Å (Si–N, the film's atom first); contacts within 1.17 times their covalent radii and 0.7 Å of both atoms' shortest: Si–N 1.1 per nm² at 1.80 Å, Ge–N 1.1 per nm² at 2.03 Å, Si–V 1.1 per nm² at 2.43 Å, Ge–V 2.3 per nm² at 2.68–2.73 Å, Si–Ca 5.7 per nm² at 2.82–3.29 Å, Ge–Ca 6.8 per nm² at 2.86–3.42 Å", "structure": {"cell_A": [[6.682, 0.0, 0.0], [-2.565, 13.117, 0.0], [0.0, 0.0, 60.48]], "symbols": "Ca Ca Ca V N N N Ca Ca Ca V N N N Ca Ca Ca V N N N Ca Ca Ca V N N N Ca Ca Ca V N N N Ca Ca Ca V N N N Ca Ca Ca V N N N Ca Ca Ca V N N N Ca Ca Ca V N N N Ca Ca Ca V N N N Ca Ca Ca V N N N Ca Ca Ca V N N N Ca Ca Ca V N N N Ca Ca Ca V N N N Ca Ca Ca V N N N Ca Ca Ca V N N N Ca Ca Ca V N N N Ca Ca Ca V N N N Ge Si Ge Si Ge Si Ge Si Ge Si Ge Si Ge Si Ge Si Ge Si Ge Si Ge Si Ge Si H H Ge Si Ge Si Ge Si Ge Si Ge Si Ge Si Ge Si Ge Si Ge Si Ge Si Ge Si Ge Si H H Ge Si Ge Si Ge Si Ge Si Ge Si Ge Si Ge Si Ge Si Ge Si Ge Si Ge Si Ge Si H H Ge Si Ge Si Ge Si Ge Si Ge Si Ge Si Ge Si Ge Si Ge Si Ge Si Ge Si Ge Si H H", "substrate_atoms": 126, "positions_from_the_learned_potential_A": [[-0.47, 5.9, 7.62], [0.59, 2.57, 7.72], [2.99, 5.48, 7.72], [4.24, 2.01, 7.65], [5.64, 0.85, 7.76], [2.62, 1.21, 7.7], [4.72, 3.75, 7.71], [5.8, 0.73, 10.16], [4.77, 3.93, 10.13], [2.46, 1.13, 10.13], [1.12, 4.58, 10.1], [-0.28, 5.74, 10.1], [2.74, 5.37, 10.14], [0.66, 2.84, 10.14], [-0.42, 5.85, 12.62], [0.63, 2.64, 12.62], [2.93, 5.44, 12.62], [4.27, 1.99, 12.62], [5.67, 0.83, 12.62], [2.65, 1.19, 12.62], [4.74, 3.73, 12.62], [5.82, 0.71, 15.14], [4.77, 3.92, 15.14], [2.47, 1.12, 15.14], [1.13, 4.57, 15.14], [-0.27, 5.72, 15.14], [2.75, 5.36, 15.14], [0.66, 2.83, 15.14], [-0.42, 5.85, 17.66], [0.63, 2.64, 17.66], [2.93, 5.44, 17.66], [4.27, 1.99, 17.66], [5.67, 0.83, 17.66], [2.65, 1.19, 17.66], [4.74, 3.73, 17.66], [5.82, 0.71, 20.19], [4.77, 3.92, 20.19], [2.47, 1.12, 20.19], [1.13, 4.57, 20.19], [-0.27, 5.72, 20.19], [2.75, 5.36, 20.19], [0.66, 2.83, 20.19], [-0.42, 5.85, 22.71], [0.63, 2.64, 22.71], [2.93, 5.44, 22.71], [4.27, 1.99, 22.71], [5.67, 0.83, 22.71], [2.65, 1.19, 22.71], [4.74, 3.73, 22.71], [5.84, 0.72, 25.21], [4.75, 3.85, 25.2], [2.46, 1.13, 25.09], [1.14, 4.57, 25.19], [-0.26, 5.72, 25.19], [2.79, 5.3, 25.24], [0.61, 2.84, 25.16], [-0.18, 6.04, 27.67], [0.88, 2.63, 27.55], [3.19, 5.32, 27.8], [4.53, 2.13, 28.11], [5.75, 0.97, 27.55], [3.34, 2.32, 26.9], [5.18, 3.94, 28.4], [-1.75, 12.45, 7.62], [-0.69, 9.13, 7.72], [1.7, 12.04, 7.72], [2.96, 8.56, 7.65], [4.36, 7.41, 7.76], [1.33, 7.77, 7.7], [3.43, 10.31, 7.71], [4.52, 7.29, 10.16], [3.49, 10.49, 10.13], [1.18, 7.68, 10.13], [-0.16, 11.14, 10.1], [-1.56, 12.29, 10.1], [1.45, 11.92, 10.14], [-0.62, 9.4, 10.14], [-1.7, 12.41, 12.62], [-0.66, 9.19, 12.62], [1.65, 12.0, 12.62], [2.99, 8.54, 12.62], [4.39, 7.39, 12.62], [1.36, 7.75, 12.62], [3.45, 10.29, 12.62], [4.54, 7.27, 15.14], [3.49, 10.48, 15.14], [1.18, 7.68, 15.14], [-0.15, 11.13, 15.14], [-1.55, 12.28, 15.14], [1.47, 11.92, 15.14], [-0.62, 9.38, 15.14], [-1.7, 12.41, 17.66], [-0.66, 9.19, 17.66], [1.65, 12.0, 17.66], [2.99, 8.54, 17.66], [4.39, 7.39, 17.66], [1.36, 7.75, 17.66], [3.45, 10.29, 17.66], [4.54, 7.27, 20.19], [3.49, 10.48, 20.19], [1.18, 7.68, 20.19], [-0.15, 11.13, 20.19], [-1.55, 12.28, 20.19], [1.47, 11.92, 20.19], [-0.62, 9.38, 20.19], [-1.7, 12.41, 22.71], [-0.66, 9.19, 22.71], [1.65, 12.0, 22.71], [2.99, 8.54, 22.71], [4.39, 7.39, 22.71], [1.36, 7.75, 22.71], [3.45, 10.29, 22.71], [4.51, 7.2, 25.14], [3.57, 10.49, 25.23], [1.15, 7.72, 25.14], [-0.16, 11.17, 25.26], [-1.55, 12.31, 25.17], [1.5, 11.93, 25.24], [-0.66, 9.45, 25.23], [-1.88, 12.4, 28.36], [-0.68, 9.19, 27.81], [1.75, 12.07, 27.58], [2.96, 8.46, 27.98], [4.28, 7.46, 27.37], [1.39, 7.92, 27.45], [3.51, 10.38, 28.05], [0.05, 0.51, 51.61], [4.51, 1.38, 51.62], [3.15, 10.36, 49.68], [1.16, 1.37, 49.69], [0.06, 0.53, 47.73], [4.24, 11.21, 47.73], [3.14, 10.37, 45.78], [1.15, 1.38, 45.78], [0.06, 0.53, 43.82], [4.24, 11.21, 43.82], [3.4, 0.53, 41.86], [1.15, 1.38, 41.86], [0.06, 0.53, 39.91], [4.24, 11.21, 39.91], [3.14, 10.37, 37.95], [1.15, 1.38, 37.95], [0.06, 0.53, 35.99], [4.24, 11.21, 35.99], [3.14, 10.4, 33.98], [1.16, 1.36, 34.05], [0.1, 0.55, 32.06], [4.21, 11.22, 31.94], [2.94, 10.3, 29.98], [1.25, 1.54, 30.22], [0.79, 1.01, 52.86], [3.77, 0.89, 52.82], [4.42, 3.79, 51.61], [2.19, 4.66, 51.62], [3.4, 0.52, 49.68], [5.53, 4.65, 49.69], [4.43, 3.81, 47.73], [4.5, 1.37, 47.73], [3.4, 0.53, 45.78], [5.52, 4.66, 45.78], [4.43, 3.81, 43.82], [4.49, 1.38, 43.82], [1.08, 3.81, 41.86], [5.52, 4.66, 41.86], [4.43, 3.81, 39.91], [4.49, 1.38, 39.91], [3.4, 0.53, 37.95], [5.52, 4.66, 37.95], [4.43, 3.81, 35.99], [4.49, 1.38, 35.99], [3.41, 0.53, 34.03], [5.54, 4.64, 34.02], [4.47, 3.79, 32.04], [4.53, 1.37, 32.09], [3.46, 0.64, 30.08], [5.63, 4.51, 30.02], [5.16, 4.29, 52.86], [1.46, 4.17, 52.82], [2.11, 7.07, 51.61], [-0.12, 7.94, 51.62], [1.09, 3.8, 49.68], [3.22, 7.93, 49.69], [2.12, 7.09, 47.73], [2.18, 4.65, 47.73], [1.08, 3.81, 45.78], [3.21, 7.93, 45.78], [2.11, 7.09, 43.82], [2.18, 4.66, 43.82], [-1.23, 7.09, 41.86], [3.21, 7.93, 41.86], [2.11, 7.09, 39.91], [2.18, 4.66, 39.91], [1.08, 3.81, 37.95], [3.21, 7.93, 37.95], [2.11, 7.09, 35.99], [2.18, 4.66, 35.99], [1.11, 3.79, 34.04], [3.22, 7.96, 34.07], [2.08, 7.08, 32.19], [2.24, 4.67, 32.11], [1.32, 4.02, 30.05], [3.25, 7.79, 30.27], [2.85, 7.57, 52.86], [-0.85, 7.45, 52.82], [-0.2, 10.35, 51.61], [4.25, 11.22, 51.62], [-1.22, 7.08, 49.68], [0.91, 11.21, 49.69], [-0.19, 10.37, 47.73], [-0.13, 7.93, 47.73], [-1.23, 7.09, 45.78], [0.9, 11.21, 45.78], [-0.2, 10.37, 43.82], [-0.13, 7.93, 43.82], [3.14, 10.37, 41.86], [0.9, 11.21, 41.86], [-0.2, 10.37, 39.91], [-0.13, 7.93, 39.91], [-1.23, 7.09, 37.95], [0.9, 11.21, 37.95], [-0.2, 10.37, 35.99], [-0.13, 7.93, 35.99], [-1.24, 7.07, 34.08], [0.88, 11.22, 34.03], [-0.23, 10.34, 32.08], [-0.16, 7.89, 32.13], [-1.14, 7.11, 30.15], [0.63, 11.21, 30.02], [0.54, 10.85, 52.86], [3.52, 10.73, 52.82]], "relaxed_positions_A": [[-0.47, 5.9, 7.62], [0.59, 2.57, 7.72], [2.99, 5.48, 7.72], [4.24, 2.01, 7.65], [5.64, 0.85, 7.76], [2.62, 1.21, 7.7], [4.72, 3.75, 7.71], [5.8, 0.73, 10.16], [4.77, 3.93, 10.13], [2.46, 1.13, 10.13], [1.12, 4.58, 10.1], [-0.28, 5.74, 10.1], [2.74, 5.37, 10.14], [0.66, 2.84, 10.14], [-0.42, 5.85, 12.62], [0.63, 2.64, 12.62], [2.93, 5.44, 12.62], [4.27, 1.99, 12.62], [5.67, 0.83, 12.62], [2.65, 1.19, 12.62], [4.74, 3.73, 12.62], [5.82, 0.71, 15.14], [4.77, 3.92, 15.14], [2.47, 1.12, 15.14], [1.13, 4.57, 15.14], [-0.27, 5.72, 15.14], [2.75, 5.36, 15.14], [0.66, 2.83, 15.14], [-0.42, 5.85, 17.66], [0.63, 2.64, 17.66], [2.93, 5.44, 17.66], [4.27, 1.99, 17.66], [5.67, 0.83, 17.66], [2.65, 1.19, 17.66], [4.74, 3.73, 17.66], [5.82, 0.71, 20.19], [4.77, 3.92, 20.19], [2.47, 1.12, 20.19], [1.13, 4.57, 20.19], [-0.27, 5.72, 20.19], [2.75, 5.36, 20.19], [0.66, 2.83, 20.19], [-0.42, 5.85, 22.71], [0.63, 2.64, 22.71], [2.93, 5.44, 22.71], [4.27, 1.99, 22.71], [5.67, 0.83, 22.71], [2.65, 1.19, 22.71], [4.74, 3.73, 22.71], [5.83, 0.71, 25.25], [4.76, 3.83, 25.25], [2.45, 1.13, 25.11], [1.14, 4.57, 25.23], [-0.25, 5.72, 25.22], [2.8, 5.31, 25.26], [0.6, 2.84, 25.18], [-0.12, 6.04, 27.74], [0.88, 2.62, 27.61], [3.23, 5.3, 27.86], [4.55, 2.11, 28.14], [5.76, 0.96, 27.57], [3.34, 2.28, 26.93], [5.18, 3.9, 28.45], [-1.75, 12.45, 7.62], [-0.69, 9.13, 7.72], [1.7, 12.04, 7.72], [2.96, 8.56, 7.65], [4.36, 7.41, 7.76], [1.33, 7.77, 7.7], [3.43, 10.31, 7.71], [4.52, 7.29, 10.16], [3.49, 10.49, 10.13], [1.18, 7.68, 10.13], [-0.16, 11.14, 10.1], [-1.56, 12.29, 10.1], [1.45, 11.92, 10.14], [-0.62, 9.4, 10.14], [-1.7, 12.41, 12.62], [-0.66, 9.19, 12.62], [1.65, 12.0, 12.62], [2.99, 8.54, 12.62], [4.39, 7.39, 12.62], [1.36, 7.75, 12.62], [3.45, 10.29, 12.62], [4.54, 7.27, 15.14], [3.49, 10.48, 15.14], [1.18, 7.68, 15.14], [-0.15, 11.13, 15.14], [-1.55, 12.28, 15.14], [1.47, 11.92, 15.14], [-0.62, 9.38, 15.14], [-1.7, 12.41, 17.66], [-0.66, 9.19, 17.66], [1.65, 12.0, 17.66], [2.99, 8.54, 17.66], [4.39, 7.39, 17.66], [1.36, 7.75, 17.66], [3.45, 10.29, 17.66], [4.54, 7.27, 20.19], [3.49, 10.48, 20.19], [1.18, 7.68, 20.19], [-0.15, 11.13, 20.19], [-1.55, 12.28, 20.19], [1.47, 11.92, 20.19], [-0.62, 9.38, 20.19], [-1.7, 12.41, 22.71], [-0.66, 9.19, 22.71], [1.65, 12.0, 22.71], [2.99, 8.54, 22.71], [4.39, 7.39, 22.71], [1.36, 7.75, 22.71], [3.45, 10.29, 22.71], [4.53, 7.19, 25.17], [3.58, 10.46, 25.29], [1.16, 7.72, 25.17], [-0.16, 11.16, 25.29], [-1.55, 12.3, 25.17], [1.5, 11.91, 25.27], [-0.66, 9.43, 25.24], [-1.86, 12.42, 28.42], [-0.67, 9.19, 27.87], [1.77, 12.05, 27.63], [2.95, 8.48, 27.99], [4.27, 7.49, 27.4], [1.39, 7.93, 27.47], [3.51, 10.39, 28.07], [0.08, 0.51, 51.65], [4.54, 1.38, 51.66], [3.19, 10.36, 49.73], [1.19, 1.38, 49.73], [0.1, 0.53, 47.78], [4.28, 11.21, 47.78], [3.18, 10.37, 45.82], [1.19, 1.38, 45.82], [0.09, 0.53, 43.86], [4.27, 11.22, 43.86], [3.43, 0.53, 41.91], [1.19, 1.38, 41.91], [0.09, 0.53, 39.95], [4.27, 11.22, 39.95], [3.18, 10.37, 38.0], [1.19, 1.38, 38.0], [0.09, 0.53, 36.04], [4.27, 11.22, 36.04], [3.16, 10.4, 34.02], [1.2, 1.36, 34.1], [0.14, 0.58, 32.12], [4.26, 11.23, 32.0], [2.96, 10.3, 30.02], [1.25, 1.55, 30.25], [0.83, 1.01, 52.9], [3.81, 0.89, 52.87], [4.46, 3.79, 51.65], [2.23, 4.66, 51.66], [3.44, 0.53, 49.73], [5.57, 4.65, 49.73], [4.47, 3.81, 47.78], [4.53, 1.37, 47.78], [3.43, 0.53, 45.82], [5.56, 4.66, 45.82], [4.46, 3.81, 43.86], [4.53, 1.38, 43.86], [1.12, 3.81, 41.91], [5.56, 4.66, 41.91], [4.46, 3.81, 39.95], [4.53, 1.38, 39.95], [3.43, 0.53, 38.0], [5.56, 4.66, 38.0], [4.46, 3.81, 36.04], [4.53, 1.38, 36.04], [3.44, 0.53, 34.07], [5.57, 4.65, 34.06], [4.49, 3.78, 32.09], [4.57, 1.36, 32.13], [3.48, 0.68, 30.13], [5.64, 4.49, 30.08], [5.2, 4.29, 52.9], [1.5, 4.17, 52.87], [2.14, 7.07, 51.65], [-0.08, 7.94, 51.66], [1.13, 3.81, 49.73], [3.25, 7.93, 49.73], [2.15, 7.09, 47.78], [2.22, 4.65, 47.78], [1.12, 3.81, 45.82], [3.24, 7.94, 45.82], [2.15, 7.09, 43.86], [2.22, 4.66, 43.86], [-1.19, 7.09, 41.91], [3.24, 7.94, 41.91], [2.15, 7.09, 39.95], [2.22, 4.66, 39.95], [1.12, 3.81, 38.0], [3.24, 7.94, 38.0], [2.15, 7.09, 36.04], [2.22, 4.66, 36.04], [1.13, 3.8, 34.08], [3.26, 7.97, 34.11], [2.1, 7.08, 32.23], [2.26, 4.67, 32.17], [1.32, 4.03, 30.11], [3.26, 7.81, 30.31], [2.89, 7.57, 52.9], [-0.81, 7.45, 52.87], [-0.17, 10.35, 51.65], [4.29, 11.22, 51.66], [-1.18, 7.08, 49.73], [0.94, 11.21, 49.73], [-0.16, 10.37, 47.78], [-0.09, 7.93, 47.78], [-1.19, 7.09, 45.82], [0.93, 11.22, 45.82], [-0.16, 10.37, 43.86], [-0.1, 7.94, 43.86], [3.18, 10.37, 41.91], [0.93, 11.22, 41.91], [-0.16, 10.37, 39.95], [-0.1, 7.94, 39.95], [-1.19, 7.09, 38.0], [0.93, 11.22, 38.0], [-0.16, 10.37, 36.04], [-0.1, 7.94, 36.04], [-1.21, 7.08, 34.13], [0.9, 11.22, 34.07], [-0.2, 10.33, 32.13], [-0.13, 7.88, 32.19], [-1.12, 7.12, 30.19], [0.66, 11.24, 30.08], [0.57, 10.85, 52.9], [3.56, 10.73, 52.87]], "largest_force_eV_per_A": 0.048}, "notes_on_the_results": {"warnings": ["Alone, the slab of Ca₃VN₃ has states deep in its gap, as a face that isn't fully reconstructed does. Its bare levels, the dipole and the work may therefore be far from a real surface's, and so may the line-up where the crystals hardly bond.", "Alone, the slab of SiGe has states deep in its gap, as a face that isn't fully reconstructed does. Its bare levels, the dipole and the work may therefore be far from a real surface's, and so may the line-up where the crystals hardly bond.", "The joined cell has rearranged, moving an atom of N in Ca₃VN₃ by 1.5 Å, and another search could end elsewhere.", "The crystals have begun to react or mix, and the values include that. These atoms have lost at least half of their shortest bonds to their own crystal, and are bonded to the other: 1 Ca of Ca₃VN₃ (from N to Si)."]}, "run_times": ["structure search with the learned potential PET-MAD and D3 (230 atoms): 618 s on 16 vCPUs (AMD EPYC).", "r²SCAN+rVV10 potentials and edges of a bulk crystal in our DFT code, 2 runs (2 to 14 atoms): 3 to 5 s each on 16 vCPUs (AMD EPYC).", "HSE06 band edges of a bulk crystal in our DFT code, 2 runs (2 to 14 atoms): 4 to 10 s each on 16 vCPUs (AMD EPYC).", "r²SCAN+rVV10 relaxation of a slab in our DFT code, 2 runs (104 to 230 atoms): 157 to 1,882 s each on 16 vCPUs (AMD EPYC).", "r²SCAN+rVV10 single point of a slab in our DFT code, 2 runs (104 to 230 atoms): 70 to 856 s each on 16 vCPUs (AMD EPYC).", "r²SCAN+rVV10 relaxation of a slab in our DFT code (126 atoms): 1,435 s on 16 vCPUs (AMD EPYC).", "r²SCAN+rVV10 single point of a slab in our DFT code (126 atoms): 532 s on 16 vCPUs (Intel Xeon)."]}